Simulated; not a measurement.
{"reaction": "MoHCp(CO)3 + AlCl3 → MoCpCl(CO)3 + AlHCl2", "what": "Exchange of ligands in the gas: H on Mo changes places with Cl on the Al of AlCl3.", "abbreviations": {"Cp": "cyclopentadienyl, C5H5"}, "about": "One reaction of two uncharged molecules in the gas. The first is a precursor for atomic layer or chemical vapour deposition, a fragment of one or the product of its earlier exchanges, and the other a co-reactant, etchant, by-product or radical that it may meet. Such reactions run where doses overlap, and are only analogues of those on a surface. The reaction was listed by rule, so the same pair may react faster in another way, and its molecules may never have been made. Each is taken as a monomer, though some, such as BH3 and many of Al's, dimerise. Formulas show which atoms are joined, and no multiple bonds.", "method": {"program": "PySCF 2.15.1, in Gaussian basis sets with density fitting. Elements beyond Kr have scalar-relativistic core potentials, and lighter ones no relativity.", "search": "The learned potential OrbMol-v2 searched each molecule's shapes, conformers and spins. It sought the path from random guesses with the bonds half made, and by drawing the free molecules together, and followed each saddle down on both sides. Isomers of one complex are taken to interconvert freely.", "structures": "The lowest few forms of each molecule and the lowest path's saddles were relaxed in ωB97X-D3(BJ), in def2-TZVP with def2-SVP on C and H. So were that path's intermediates, and the reactants' complex and the deepest one where the potential binds them by over 34 kJ/mol, in one whole spin. That functional also gave the harmonic vibrations (by finite differences), the dipoles, the Mayer bond orders and the Hirshfeld charges, whose free atoms are spherical, spin-restricted Hartree–Fock ones.", "energies": "Single points on those structures in def2-TZVPD, with no counterpoise correction. ωB97M-V is the main method, and each molecule has the spin that is lowest in it. Open shells are unrestricted, and so is a singlet saddle, pair's complex or molecule with a partly filled d shell, where ωB97X-D3(BJ) finds that lower. Those states were tested for stability only in that functional, from which the others start. The d⁰ molecules of Cr, Ru and Os were tested too, unless a doubt says otherwise, but are taken as open shells only where all four functionals prefer that by 8 kJ/mol or more, since exact exchange favours it. Other singlet molecules are restricted and untested. r²SCAN has no exact exchange, and usually puts barriers too low. Spin–orbit coupling is left out, but for the levels of free O, OH and halogen atoms, which are from separate first-order PBE0 runs in our DFT code.", "thermal_terms": "Ideal gases at 1 bar, of rigid rotors with unscaled harmonic vibrations, each in one conformer. The entropy of modes under about 100 cm⁻¹ is damped by Grimme's formula. All the methods share these terms.", "rates": "Transition-state theory from the free reactants over each saddle, with Eckart's tunnelling. That is in series with their meeting, as hard spheres 5 Å across, and with the products' parting, by detailed balance with such a meeting (or for a single product, with its falling apart at kT/h). They're forward rates, in the limit of high pressure, with any complex in a steady state. An error of 10 kJ/mol changes one eightfold at 300 °C. The shared entropies' error can be tenfold too, and isn't in the spread."}, "known_errors": ["Against measurements on small molecules, ωB97M-V missed three of our five marks. Its reaction enthalpies are off by 7 kJ/mol on average (8%) in 27 cases with no transition metal, which passed, and by 20 (24%) in 14 with one, which missed. Its 16 rates of abstraction are off threefold on average, which passed. Its 12 other rates are off twentyfold, and their changes between like cases by 106%, which missed. The worst are its only two of transition metals: Ti(NMe2)4 with NH3 is ten million times too slow, for no known reason, and Fe(CO)4 with H2, which changes spin, 20,000 times too fast. Its 20 activation energies are off by 7 kJ/mol (42%), which missed. In that order CCSD(T), which lacks that Ti case, is off by 6%, 16%, elevenfold, eightfold and 21%. Four more cases have no calculated rate. Nearly all the rates are of silanes and germanes, and none is of Mo, W, Ru, Rh or Ir, nor of an exchange between centres, a silylation, an addition to an oxo or a transfer of O.", "In 47 random cases with a rate, most of them small, a separate search from other random starts gave one over ten times higher in 1 (2%), by 300,000 times, and over ten times lower in 2.", "DFT refines only the potential's lowest saddle for a stage, unless that fails. "], "molecules": {"MoHCp(CO)3": {"spin": "singlet", "reacting_bonds": ["Mo–H 1.70 Å, order 0.72"], "charges_e": ["Mo +0.30"], "dipole_D": 3.69, "symmetry_number": 1}, "AlCl3": {"spin": "singlet", "reacting_bonds": ["Al–Cl 2.07 Å, order 1.27"], "charges_e": ["Al +0.54"], "dipole_D": 0.0, "symmetry_number": 6}, "MoCpCl(CO)3": {"spin": "singlet", "reacting_bonds": ["Mo–Cl 2.48 Å, order 0.94"], "charges_e": ["Mo +0.35"], "dipole_D": 5.16, "symmetry_number": 1}, "AlHCl2": {"spin": "singlet", "reacting_bonds": ["Al–H 1.56 Å, order 0.96"], "charges_e": ["Al +0.54"], "dipole_D": 1.08, "symmetry_number": 2}}, "reaction_enthalpy_at_298_K_kJ_mol": {"ωB97M-V": 104.6, "PW6B95-D3(BJ)": 104.7, "PBE0-D3(BJ)": 114.4, "r²SCAN-D4": 116.7, "range": "12.1 kJ/mol, 11% of their mean size", "signs": "agree"}, "of_which_zero_point_kJ_mol": -2.1, "reaction_entropy_at_298_K_J_mol_K": 5.2, "ωB97M-V_reaction_free_energy_at_1_bar_kJ_mol": {"100 °C": 102.7, "200 °C": 102.2, "300 °C": 101.7, "400 °C": 101.2}, "paths": [{"whole_spin": "singlet", "tries": 80, "path": "The lowest found. A lower one may exist.", "stages": [{"saddle_between": "the reactants' complex and the products' complex, by descents in DFT", "imaginary_mode_cm-1": "252i", "enthalpy_over_the_free_reactants_at_298_K_kJ_mol": {"ωB97M-V": 64.9, "PW6B95-D3(BJ)": 59.7, "PBE0-D3(BJ)": 70.2, "r²SCAN-D4": 72.8, "range": "13.1 kJ/mol, 20% of their mean size", "signs": "agree"}, "of_which_zero_point_kJ_mol": 0.4, "entropy_at_298_K_J_mol_K": -166.7, "parting": ["Mo–H 2.50 Å, order 0.18", "Al–Cl 2.20 Å, order 0.79"], "forming": ["Mo–Cl 2.90 Å, order 0.35", "Al–H 1.61 Å, order 0.67"], "charge_on_the_first_reactants_atoms_e": 0.41, "structure_Å": "Mo 0.00 0.00 0.00; C -0.90 -1.95 1.21; H -0.32 -2.64 1.81; C -1.49 -0.75 1.68; H -1.47 -0.39 2.71; C -2.16 -0.14 0.58; H -2.79 0.76 0.62; C -1.95 -0.95 -0.58; H -2.38 -0.79 -1.56; C -1.14 -2.06 -0.18; H -0.81 -2.88 -0.82; C -0.55 1.49 -1.14; O -0.91 2.35 -1.81; C 0.49 1.66 1.11; O 0.68 2.58 1.72; C 1.02 -0.34 -1.74; O 1.53 -0.54 -2.73; H 2.34 0.85 -0.14; Al 3.43 0.03 0.72; Cl 4.07 1.13 2.40; Cl 2.04 -1.55 1.36; Cl 4.94 -0.80 -0.52"}], "lowest_complexes_found": [{"what": "the reactants' complex", "enthalpy_over_the_free_reactants_at_298_K_kJ_mol": {"ωB97M-V": -75.3, "PW6B95-D3(BJ)": -76.2, "PBE0-D3(BJ)": -71.1, "r²SCAN-D4": -62.1, "range": "14.1 kJ/mol, 20% of their mean size", "signs": "agree"}, "entropy_at_298_K_J_mol_K": -165.5, "parting": ["Mo–H 1.74 Å, order 0.58", "Al–Cl 2.11 Å, order 1.10"], "forming": ["Mo–Cl 3.96 Å, order 0.02", "Al–H 1.74 Å, order 0.30"], "other_bonds_between_the_two": ["Mo–Al 3.20 Å, order 0.21"], "charge_on_the_first_reactants_atoms_e": 0.35}]}], "rates": {"°C": [100, 200, 300, 400], "log10_rate_constant_cm3_per_molecule_and_s": {"ωB97M-V": [-24.5, -22.4, -21.1, -20.1], "PW6B95-D3(BJ)": [-24.1, -21.8, -20.6, -19.7], "PBE0-D3(BJ)": [-25.5, -23.0, -21.5, -20.5], "r²SCAN-D4": [-25.9, -23.3, -21.8, -20.7], "range": [1.8, 1.5, 1.2, 1.0]}, "ωB97M-V_log10_chance_per_collision": [-14.9, -12.8, -11.5, -10.6], "ωB97M-V_limited_at_300_°C_by": "a saddle", "ωB97M-V_tunnelling_factor_at_the_highest_saddle": [1.0, 1.0, 1.0, 1.0]}, "run_times": ["search over shapes, conformers and spins, with the learned potential OrbMol-v2, 4 runs (4 to 18 atoms): 13 to 160 s each on 4 vCPUs (AMD EPYC).", "ωB97X-D3(BJ) relaxations and vibrations, and single points in four functionals, in PySCF (18 atoms): 3,299 s on 8 vCPUs (AMD EPYC).", "ωB97X-D3(BJ) relaxations and vibrations, and single points in four functionals, in PySCF, 2 runs (4 atoms): 53 to 68 s each on 4 vCPUs (AMD EPYC).", "ωB97X-D3(BJ) relaxations and vibrations, and single points in four functionals, in PySCF (18 atoms): 2,202 s on 16 vCPUs (AMD EPYC).", "search for a reaction's path, with the learned potential OrbMol-v2 (22 atoms): 1,421 s on 16 vCPUs (AMD EPYC).", "ωB97X-D3(BJ) single points along a path, and a saddle search from its top, in PySCF (22 atoms): 10,355 s on 32 vCPUs (AMD EPYC).", "ωB97X-D3(BJ) relaxation of a complex, its vibrations, and single points in four functionals, in PySCF (22 atoms): 3,643 s on 32 vCPUs (AMD EPYC)."]}